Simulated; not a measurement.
{"property": "local vibrational modes of a defect", "host": "wurtzite AlN", "formula": "AlN", "defect": "C on a site of N paired with an interstitial H", "symbol": "C_N–H_i", "charge": "+1", "space_group_of_the_host": "P6_3mc", "series": ["Local modes of an interstitial H paired with another defect, in wurtzite AlN", "Local modes of C_N–H_i in wurtzite AlN, by charge", "Local modes of C_N–H_i(+1) across hosts"], "method": "Every value is calculated by DFT, and not measured, in the plane-wave PAW program VASP 6.6.1, and is in the meta-GGA r²SCAN unless it's under another method's name. The cell has 72 sites, on the lattice of r²SCAN in our DFT code, with one mean-value k-point, a cutoff of 500 eV and the PAW files Al, C_GW_new, H_GW and N_GW_new. Its charge has a uniform background, and its forces no correction for that. Each run began with a rough one in PBEsol, from neutral atoms, whose mismatch in charge can set off a BRMIX warning there. The form and spin that it starts from were the lowest at this charge in HSE06, in a search of many sites, shapes and spins in our DFT code, on an earlier build, in which this charge is stable for some Fermi levels. That leaves out states whose carrier spreads into the host's bands. Such a search misses a lower form in about 4% of cases. r²SCAN relaxed that start, and moved each light atom (H#2 and C#1) by ±0.02 Å along three axes. The other force constants began as the perfect supercell's in r²SCAN, with guessed springs for new bonds. Those that a local mode needs were then calculated, by further moves along it, until at least 95% of it lay along calculated moves. That analysis is by our own code. To compare methods, the screened hybrid HSE06 and the GGAs PBEsol and RPBE were each set to relax the defect in that cell, and to move it there along the highest of those modes, up to three (only the highest of a degenerate set), allowing for a small change in their shape. All keep that one lattice. Each method's own would change its values. A stretch's anharmonic levels solve Schrödinger's equation on r²SCAN's curve along that mode alone. That leaves out its coupling to bends, rotation and the neighbours' own motion, which matters most for H between two atoms or in a strong hydrogen bond. There is no dispersion term, spin–orbit coupling, temperature or zero-point expansion of the lattice.", "lab_check": "For modes of H, r²SCAN passed a check against 43 measured lines, mostly stretches, in Si, Ge, III–V and II–VI compounds and oxides. Taking the anharmonic fundamental where one is given, it was 3.3% off on average and 12% at worst, and its changes between defects in one host were 15% off, with the right sign in all 61 that were over 3%. Ten of those stretches have only a harmonic value, which was 5% too high on average. With the same anharmonic shifts, HSE06 was about 4% off (mostly too high), PBEsol 6% (mostly too low) and RPBE 3%. For modes of heavier atoms, r²SCAN passed a check against 45 measured lines in semiconductors, with none in an oxide. It found no mode for one. Its harmonic values of the rest were 2.0% off on average and 9% at worst, and its changes between defects in one host were 8% off, with the right sign in 269 of the 270 that were over 3%. HSE06 was about 2% off, and PBEsol and RPBE 3 to 4% too low. Over both H and heavier atoms, 45 isotope shifts were 4.6% off. Most of the measured lines were read in abstracts, reviews and tables, and no mode in a gap of the host's bands was among them.", "known_error": "In 95 defects in oxides, nitrides and other crystals with wide gaps, a cell of about twice this size changed local modes by 0.5% on average and 2.6% at most, but for one that relaxed otherwise. A 2×2×2 k-mesh changed those of about 120 defects by 0.2% on average and 3% at most. Harder PAW files at 950 eV changed 115 defects' modes by 0.5% on average and 7% at most. Moving every atom changed three defects' by at most 0.2%. A mode near a band's edge can count as local in one cell and not in another, and one can be missed if it's weakly localised, above all in a gap, or if it lies mostly on a displaced neighbour. Under 1,000 cm⁻¹ HSE06's values, which come from its forces, are now and then rough. ", "definitions": "A local mode here lies outside the perfect crystal's phonon bands (over 1% above their top, or in a gap and 2.5% clear of them), and has at least 30% of its kinetic energy on the light atoms and their neighbours. The defect's other atoms may have modes of their own, which are given apart, and only where they were calculated and lie over 2% above the bands. The point group is that of the atoms within about 3 Å of the defect, to 0.05 Å. Modes that it makes degenerate are given as one, at their mean, since the cell's shape and its k-points can split them, and can lower the point group too. Wavenumbers are harmonic unless they're called anharmonic, and are for each element's commonest isotope. Whether a mode shows in infrared absorption or Raman scattering isn't calculated. A light atom's force constants and own wavenumbers are with every other atom held, along its three principal axes, and aren't lines of a spectrum. Its quartiles are those of the wavenumbers among which its kinetic energy along that axis is shared once all atoms move. Inside the host's bands these are rough, since they rest mostly on the perfect crystal's force constants, and are no sharp lines. A small v is a vacancy.", "structure_in_r²SCAN": {"shape": "One C lies on a 4-fold site of N, with 1 H at 1.10 Å and 4 Al at 1.99 to 2.19 Å. One H lies between the sites, with 1 C at 1.10 Å, 3 Al at 1.96 to 2.20 Å and 2 N at 2.23 to 2.24 Å. Those two atoms are 1.10 Å apart.", "point_group": "Cs", "atoms_Å": {"C#1": "0.000 0.000 0.000", "H#2": "-0.913 -0.532 -0.307", "Al#3": "0.125 -1.931 0.595", "Al#4": "-1.611 1.071 0.594", "Al#5": "1.656 0.955 0.565", "Al#6": "0.078 0.045 -2.185"}, "largest_force_left_eV/Å": 0.005}, "electrons_in_r²SCAN": {"net_spin_μB": 1, "moments_in_the_atoms'_spheres_μB": {"C#1": 0.35}, "least_gap_within_one_spin_at_the_k_point_eV": 0.85, "energies_of_other_net_spins_above_it_unrelaxed_eV": {"3 μB": 5.74}}, "top_of_the_host's_phonon_bands_in_r²SCAN": "898 cm⁻¹, from the force constants of a perfect cell of 160 sites. Those lack the long-range field of the longest longitudinal optical waves, which may lie higher, or in a gap. Without that field a gap among the optical bands can also close, and a mode in it then isn't listed.", "local_modes": [{"r²SCAN_wavenumber_cm⁻¹": 2972, "degeneracy": 1, "lies": "231% above the host's phonon bands", "motion": "It mainly stretches C#1–H#2.", "shares_of_its_kinetic_energy": {"H#2": 0.92, "C#1": 0.08}, "moves_for_a_longest_of_1": {"C#1": "0.07 0.04 0.02", "H#2": "-0.83 -0.48 -0.29"}, "changes_of_bonds_with_those_moves": {"C#1–H#2": 1.08}, "direction_of_H#2's_move": "73° from the c axis", "isotopes_in_r²SCAN": [{"change": "D in place of H at H#2", "wavenumber_cm⁻¹": 2184, "shift_cm⁻¹": -787.7, "ratio_of_H's_to_D's": 1.361}, {"change": "¹³C in place of ¹²C at C#1", "wavenumber_cm⁻¹": 2963, "shift_cm⁻¹": -8.8}], "anharmonic_in_r²SCAN": {"fundamental_cm⁻¹": 2834, "change_from_the_harmonic_%": -4.7, "first_overtone_cm⁻¹": 5527, "fundamental_with_D_cm⁻¹": 2110, "ratio_of_H's_to_D's": 1.343, "change_in_C#1–H#2_in_Å_and_energy_in_eV": ["-0.281 2.193", "-0.141 0.398", "0.000 0.000", "0.141 0.228", "0.281 0.703", "0.422 1.238"]}, "by_method_cm⁻¹": {"r²SCAN": 2972, "HSE06": 2977, "PBEsol": 2826, "RPBE": 2895}, "methods'_range_as_%_of_their_mean": 5.2}, {"r²SCAN_wavenumber_cm⁻¹": 918, "degeneracy": 1, "lies": "2% above the host's phonon bands, but so near them that the longest longitudinal optical waves, which the cell lacks, may reach it", "motion": "H#2 moves across its bond to C#1: a bend, or wag.", "shares_of_its_kinetic_energy": {"H#2": 0.72, "Al#4": 0.06, "Al#3": 0.06}, "moves_for_a_longest_of_1": {"H#2": "0.50 -0.86 0.00", "Al#3": "-0.04 0.02 -0.03", "Al#4": "0.00 0.05 0.03"}, "direction_of_H#2's_move": "90° from the c axis", "isotopes_in_r²SCAN": [{"change": "D in place of H at H#2", "no_value": "It then mixes with other modes, or no longer counts as local."}], "by_method_cm⁻¹": {"r²SCAN": 918, "HSE06": 939, "PBEsol": 890, "RPBE": 892}, "methods'_range_as_%_of_their_mean": 5.4}], "light_atoms_in_r²SCAN": [{"atom": "H#2", "neighbours_Å": {"C#1": 1.101}, "principal_axes": [{"axis": "-0.83 -0.48 -0.29", "force_constant_eV/Å²": 30.3, "own_wavenumber_cm⁻¹": 2860, "quartiles_cm⁻¹": [2970, 2970, 2970]}, {"axis": "-0.50 0.87 -0.01", "force_constant_eV/Å²": 2.65, "own_wavenumber_cm⁻¹": 846, "quartiles_cm⁻¹": [840, 920, 920]}, {"axis": "-0.25 -0.14 0.96", "force_constant_eV/Å²": 0.96, "own_wavenumber_cm⁻¹": 508, "quartiles_cm⁻¹": [500, 520, 560]}], "harmonic_zero_point_energy_saved_by_D_meV": 74}, {"atom": "C#1", "neighbours_Å": {"H#2": 1.101, "Al#5": 1.994, "Al#4": 2.024, "Al#3": 2.025, "Al#6": 2.187}, "principal_axes": [{"axis": "-0.84 -0.49 -0.24", "force_constant_eV/Å²": 43.9, "own_wavenumber_cm⁻¹": 998, "quartiles_cm⁻¹": [610, 610, 660]}, {"axis": "-0.51 0.86 0.03", "force_constant_eV/Å²": 10.6, "own_wavenumber_cm⁻¹": 491, "quartiles_cm⁻¹": [390, 470, 520]}, {"axis": "-0.19 -0.15 0.97", "force_constant_eV/Å²": 10.2, "own_wavenumber_cm⁻¹": 480, "quartiles_cm⁻¹": [420, 480, 510]}]}], "bonds_by_method_Å": {"C#1–H#2": {"r²SCAN": 1.101, "HSE06": 1.103, "PBEsol": 1.119, "RPBE": 1.109}}, "host_crystal": {"primitive_cell_Å": ["3.1071 0.0000 0.0000", "-1.5536 2.6908 0.0000", "0.0000 0.0000 4.9789"], "supercell_matrices": {"72 sites": [[-3, -1, -1], [3, 1, -1], [0, -3, 1]]}}, "run_times": ["r²SCAN relaxation, force constants and local modes, in VASP, in the small cell (73 atoms): 3,221 s on 16 vCPUs (Intel Xeon).", "HSE06 relaxation and displacements, in VASP, in the small cell (73 atoms): 770 s on 32 vCPUs (Intel Xeon).", "PBEsol relaxation and displacements, in VASP, in the small cell (73 atoms): 231 s on 16 vCPUs (AMD EPYC).", "RPBE relaxation and displacements, in VASP, in the small cell (73 atoms): 358 s on 16 vCPUs (AMD EPYC).", "r²SCAN single point at another spin, in VASP, in the small cell (73 atoms): 119 s on 16 vCPUs (AMD EPYC)."]}